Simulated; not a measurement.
{"title": "Ordered monolayers of R–COOH (R = undecyl) on bare AlN(10-10)", "method": "Plane-wave PAW DFT in VASP 6.6.1, at 0 K with no vibrations. rev-vdW-DF2 relaxed the structures, and r²SCAN+rVV10, optB88-vdW and BEEF-vdW are single points on those. The three vdW-DFs use VASP's recommended PAW datasets at 500 eV, and r²SCAN+rVV10 harder ones at 600 eV. The single points have real-space projectors, a dipole correction and on a metal a finer mesh of k-points than the relaxations. Smearing is Gaussian, of 0.15 eV on a metal and otherwise 0.03, and energies are extrapolated to none. At each density, rigid molecules with extended chains were packed from random starts, the learned potential PET-MAD-S with D3 relaxed and varied the best of those, and DFT relaxed the lowest few. The free molecule is the lowest of up to four conformers, with its chain extended. A second search on the potential began from the lowest arrangements of the heads and their protons that it had found with ethyl tails.", "known_errors": "This kind of calculation missed our marks against measured monolayers, each of which was compared at its measured density, or else at the one with the lowest energy per molecule. For 33 layers the change of work function was off by 0.5 to 0.6 eV (69 to 87%, by the functional), mostly too negative, which is about as poor as guessing one value. Only 8 of those were measured from a clean face, and there rev-vdW-DF2 was off by 0.4 eV (56%). The tilts of 22 were off by 23° (109%), mostly too large. The thicknesses of 13 were off by 18%, and the densities of 18 by 19%, both mostly too small. The energies are unchecked. A second, harder search of 55 random layers found a packing over 0.1 eV lower for 3 of them, by up to 0.3 eV (16%). It moved their changes of work function, which depend strongly on the packing, by about 0.14 eV (12%) on average, and by up to 1.6 eV. Finer k-points moved 16 layers' energies by at most 0.02 eV (0.3% on average). The layer is a perfect crystal with at most three molecules in its cell, on a flat face. So small a cell can space the heads unevenly, which overstates a layer's crowding. A real layer has disordered chains, domains and pinholes, and may rebuild the face, as thiolates do on Cu, Ag and Au by binding adatoms. The search started from the stated form of the head, with acidic protons free to move, so another form may be lower. No barrier to forming the layer, or to its falling apart, was calculated. The energies leave out the entropy that a gas loses on binding, and any solvent, so they don't by themselves say which density forms. ", "face": {"name": "bare AlN(10-10)", "made": "The slab was cut from the bulk crystal, with 4 bilayers and a bare, relaxed back. The lowest 2 are held. It keeps the lattice constants of r²SCAN+rVV10, and was relaxed again in each layer's own cell."}, "molecule": {"formula": "C₁₂H₂₄O₂", "smiles": "OC(=O)CCCCCCCCCCC", "R": "undecyl"}, "equation": "R–COOH → RCOO* + H*", "notation": "* marks what is on the face, and a negative energy is downhill from the clean face and the gas. The H* is on one of the face's anions. A tilt is from the face's normal, and the thickness runs from the clean face's highest atom to each molecule's highest, both other than H, and is averaged over the cell's molecules. The change of work function is that of the vacuum level over the face, against that under the slab. It leaves out band bending.", "layers": [{"molecules_per_nm²": 4.32, "area_per_molecule_Å²": 23.2, "molecules_in_the_cell": 2, "k_points": "2×3", "energy_of_the_equation_per_molecule_eV": {"rev-vdW-DF2": -4.77, "r²SCAN+rVV10": -4.98, "optB88-vdW": -5.27, "BEEF-vdW": -4.6}, "energy_per_area_in_rev-vdW-DF2_eV_per_nm²": -20.6, "change_of_work_function_eV": {"rev-vdW-DF2": -0.58, "r²SCAN+rVV10": -0.55, "optB88-vdW": -0.57, "BEEF-vdW": -0.44}, "tilt_of_each_tail_degrees": [34, 36], "thickness_Å": 14.2, "gauche_bonds_within_the_cell's_tails": 0, "each_molecule's_bonds_to_the_face_Å": ["O–Al 1.79", "O–Al 1.85, O–Al 1.87"], "packings_relaxed_with_the_potential": 475, "DFT's_other_packings_above_it_eV_per_molecule": [0.05, 0.11]}, {"molecules_per_nm²": 3.24, "area_per_molecule_Å²": 30.9, "molecules_in_the_cell": 1, "k_points": "3×3", "energy_of_the_equation_per_molecule_eV": {"rev-vdW-DF2": -5.34, "r²SCAN+rVV10": -5.62, "optB88-vdW": -5.82, "BEEF-vdW": -5.06}, "energy_per_area_in_rev-vdW-DF2_eV_per_nm²": -17.3, "change_of_work_function_eV": {"rev-vdW-DF2": -1.48, "r²SCAN+rVV10": -1.48, "optB88-vdW": -1.48, "BEEF-vdW": -1.38}, "tilt_of_each_tail_degrees": [52], "thickness_Å": 11.1, "gauche_bonds_within_the_cell's_tails": 0, "each_molecule's_bonds_to_the_face_Å": ["O–Al 1.85, O–Al 1.92"], "packings_relaxed_with_the_potential": 236, "DFT's_other_packings_above_it_eV_per_molecule": [0.04, 0.05]}, {"molecules_per_nm²": 2.59, "area_per_molecule_Å²": 38.6, "molecules_in_the_cell": 2, "k_points": "2×3", "energy_of_the_equation_per_molecule_eV": {"rev-vdW-DF2": -5.28, "r²SCAN+rVV10": -5.57, "optB88-vdW": -5.75, "BEEF-vdW": -5.03}, "energy_per_area_in_rev-vdW-DF2_eV_per_nm²": -13.7, "change_of_work_function_eV": {"rev-vdW-DF2": -1.44, "r²SCAN+rVV10": -1.46, "optB88-vdW": -1.45, "BEEF-vdW": -1.37}, "tilt_of_each_tail_degrees": [63, 62], "thickness_Å": 9.4, "gauche_bonds_within_the_cell's_tails": 0, "each_molecule's_bonds_to_the_face_Å": ["O–Al 1.87, O–Al 1.88", "O–Al 1.86, O–Al 1.91"], "packings_relaxed_with_the_potential": 480, "DFT's_other_packings_above_it_eV_per_molecule": [0.04, 0.07]}], "between_the_densities": {"molecules_per_nm²_with_the_lowest_energy_per_molecule": {"rev-vdW-DF2": 3.24, "r²SCAN+rVV10": 3.24, "optB88-vdW": 3.24, "BEEF-vdW": 3.24}, "one_density_is_within_0.05_eV_of_the_lowest_in_every_method": true, "energy_of_each_added_molecule_eV": {"from 2.59 to 3.24 per nm²": {"rev-vdW-DF2": -5.6, "r²SCAN+rVV10": -5.8, "optB88-vdW": -6.1, "BEEF-vdW": -5.2}, "from 3.24 to 4.32 per nm²": {"rev-vdW-DF2": -3.1, "r²SCAN+rVV10": -3.1, "optB88-vdW": -3.6, "BEEF-vdW": -3.2}}, "note": "An added molecule's energy is a small difference between two layers, which magnifies their errors several times."}, "structure_of_one_layer": {"molecules_per_nm²": 4.32, "cell_Å": [[-7.818, 1.462, 0.0], [-0.395, -5.849, 0.0], [0.0, 0.0, 42.0]], "atoms_Å": ["Al -1.43 -0.61 1.20 held", "N -2.65 -4.92 1.00 held", "Al -1.56 -3.67 1.76 held", "N -2.45 -2.00 1.84 held", "Al -0.40 -5.83 3.68 held", "N -1.29 -4.17 3.64 held", "Al -0.20 -2.92 4.51 held", "N -1.09 -1.24 4.53 held", "Al -6.85 -3.64 6.34", "N -7.75 -1.97 6.34", "Al -1.58 -3.65 7.25", "N -2.45 -1.97 7.23", "Al -7.83 1.48 9.05", "N -1.30 -4.17 9.09", "Al -0.20 -2.92 9.95", "N -3.83 -2.69 9.89", "Al -6.91 -3.54 1.20 held", "N -7.73 -1.99 1.00 held", "Al -6.64 -0.75 1.76 held", "N -7.53 0.93 1.84 held", "Al -5.49 -2.90 3.68 held", "N -6.37 -1.24 3.64 held", "Al -5.28 0.00 4.51 held", "N -6.57 -4.17 4.53 held", "Al -4.11 -2.18 6.35", "N -5.01 -0.51 6.33", "Al -6.64 -0.73 7.25", "N -7.55 0.95 7.26", "Al -5.43 -2.90 9.06", "N -6.37 -1.24 9.08", "Al -5.22 -0.01 9.91", "N -1.09 -1.26 9.92", "Al -4.17 -2.07 1.20 held", "N -4.99 -0.53 1.00 held", "Al -3.90 0.72 1.76 held", "N -5.19 -3.46 1.84 held", "Al -2.75 -1.44 3.68 held", "N -3.64 0.22 3.64 held", "Al -2.94 -4.38 4.51 held", "N -3.83 -2.71 4.53 held", "Al -1.37 -0.72 6.34", "N -2.66 -4.89 6.33", "Al -4.31 -5.10 7.21", "N -5.22 -3.43 7.23", "Al -2.78 -1.47 9.05", "N -3.62 0.22 8.99", "Al -3.02 -4.30 9.89", "N -6.55 -4.21 9.89", "O 0.16 -3.51 11.59", "C -0.36 -3.41 12.81", "O -1.03 -2.44 13.19", "C -0.03 -4.62 13.67", "C -0.56 -4.59 15.09", "C -0.33 -5.93 15.80", "C -0.89 -5.99 17.22", "C -0.71 -7.36 17.88", "C -1.23 -7.42 19.31", "C -1.02 -8.78 19.97", "C -1.48 -8.83 21.43", "C -1.24 -10.19 22.10", "C -1.60 -10.21 23.58", "C -1.34 -11.57 24.24", "H 1.07 -4.73 13.66", "H -0.42 -5.50 13.13", "H -1.64 -4.36 15.08", "H -0.08 -3.78 15.66", "H -0.78 -6.75 15.19", "H 0.76 -6.15 15.83", "H -0.41 -5.21 17.84", "H -1.97 -5.74 17.19", "H 0.37 -7.62 17.87", "H -1.21 -8.13 17.27", "H -0.72 -6.64 19.92", "H -2.31 -7.16 19.33", "H -1.57 -9.55 19.39", "H 0.05 -9.06 19.92", "H -2.56 -8.59 21.49", "H -0.96 -8.04 22.00", "H -0.17 -10.46 21.98", "H -1.81 -10.97 21.56", "H -2.67 -9.95 23.70", "H -1.03 -9.43 24.11", "H -0.28 -11.86 24.13", "H -1.58 -11.56 25.31", "H -1.94 -12.36 23.77", "O -5.10 -5.95 11.69", "C -3.98 -5.65 12.23", "O -3.03 -5.03 11.62", "C -3.73 -6.02 13.66", "C -4.66 -7.07 14.25", "C -4.18 -7.46 15.65", "C -5.06 -8.50 16.35", "C -4.50 -8.91 17.71", "C -5.36 -9.94 18.44", "C -4.78 -10.36 19.79", "C -5.64 -11.38 20.53", "C -5.08 -11.80 21.89", "C -5.93 -12.86 22.59", "C -5.37 -13.28 23.95", "H -3.78 -5.07 14.23", "H -2.69 -6.36 13.72", "H -4.67 -7.95 13.59", "H -5.70 -6.69 14.29", "H -3.15 -7.85 15.57", "H -4.12 -6.56 16.28", "H -6.09 -8.10 16.47", "H -5.16 -9.40 15.70", "H -4.39 -8.01 18.34", "H -3.48 -9.32 17.57", "H -6.38 -9.53 18.59", "H -5.49 -10.84 17.81", "H -3.77 -10.77 19.64", "H -4.65 -9.46 20.43", "H -5.77 -12.28 19.89", "H -6.66 -10.97 20.67", "H -4.98 -10.91 22.54", "H -4.05 -12.19 21.75", "H -6.02 -13.74 21.94", "H -6.96 -12.47 22.72", "H -5.31 -12.41 24.63", "H -6.01 -14.04 24.43", "H -4.36 -13.69 23.85", "H -6.69 -3.86 10.85", "H -1.26 -1.00 10.90"]}, "run_times": ["rev-vdW-DF2 relaxation of a molecule in VASP, with the learned potential PET-MAD-S choosing the steps, 2 runs (38 atoms): 547 to 549 s each on 32 vCPUs (AMD EPYC).", "single points of a molecule in VASP, in rev-vdW-DF2, optB88-vdW, BEEF-vdW (38 atoms): 533 s on 32 vCPUs (AMD EPYC).", "single points of a molecule in VASP, in r²SCAN+rVV10 (38 atoms): 637 s on 32 vCPUs (AMD EPYC).", "search over packings with the learned potential PET-MAD-S and D3, 12 runs (70 to 156 atoms): 606 to 2,163 s each on 32 vCPUs (AMD EPYC, Intel Xeon).", "rev-vdW-DF2 relaxation in VASP, with the learned potential PET-MAD-S choosing the steps, 12 runs (70 to 156 atoms): 242 to 2,654 s each on 32 vCPUs (AMD EPYC, Intel Xeon).", "rev-vdW-DF2 relaxation in VASP, with the learned potential PET-MAD-S choosing the steps, 6 runs (32 to 48 atoms): 236 to 612 s each on 16 vCPUs (AMD EPYC).", "single points in VASP, in rev-vdW-DF2, optB88-vdW, BEEF-vdW, 4 runs (70 to 156 atoms): 267 to 857 s each on 32 vCPUs (AMD EPYC).", "single points in VASP, in r²SCAN+rVV10, 6 runs (32 to 156 atoms): 361 to 1,376 s each on 32 vCPUs (AMD EPYC, Intel Xeon).", "single points in VASP, in rev-vdW-DF2, with spin, 3 runs (70 to 156 atoms): 215 to 1,300 s each on 32 vCPUs (AMD EPYC).", "single points in VASP, in rev-vdW-DF2, optB88-vdW, BEEF-vdW, 2 runs (32 to 48 atoms): 265 to 610 s each on 16 vCPUs (AMD EPYC).", "search over packings with the learned potential PET-MAD-S and D3, 6 runs (43 to 70 atoms): 218 to 624 s each on 16 vCPUs (AMD EPYC)."]}